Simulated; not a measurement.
{"formula": "BaSi2P2", "space_group": "P4_2mc", "property": "Seebeck coefficient against doping and temperature", "of": {"carriers": "electrons"}, "method": {"name": "Boltzmann equation at a constant relaxation time, on r²SCAN's bands with spin–orbit coupling", "program": "The DFT code and BoltzTraP2 26.3.1", "known_error": "In our tests on 18 doped crystals with gaps under 1 eV in r²SCAN, it missed 76 measured coefficients by 24 μV/K in the median, and nine in ten by under 100. Our checks add no k-points between the lines that a note describes, so a value can occasionally be off by several times what they show, above all where many bands cross near an edge, as in a supercell."}, "notes": ["Each mass is that of one parabolic band with as many electrons and the same conductivity or Seebeck coefficient. Those are of the electrons alone, and count the undoped crystal's own among them.", "The values without an axis are for grains of all orientations side by side.", "While one sign of carrier conducts, the coefficient depends on how the relaxation time changes with energy, and not on its length. The second set of values has scattering in proportion to the density of states, which in doped crystals missed measurements by more, nearly always falling short, and sometimes had the wrong sign.", "The highest power factor is sought among the dopings of 10¹⁷ to 10²¹ per cm³ that give the coefficient the carriers' own sign, and leave the Fermi level within 0.5 eV of the gap.", "Doping only moves the Fermi level in the static crystal's bands, which is crude at 10²¹ per cm³. Phonon drag and polarons are left out, and whether the crystal can be so doped or so heated isn't calculated."], "caution": "Some of these results are doubtful; see the notes after them.", "structure": {"cell": {"a": 7.509, "c": 8.347}, "sites": [["Ba", "2a", 0, 0, 0], ["Ba", "2c", 0, 0.5, 0.0302], ["Si", "4e", 0.1671, 0.5, 0.6136], ["Si", "4e", 0.3347, 0.5, 0.3704], ["P", "8f", 0.2382, 0.257, 0.7578]], "relaxed_in": "r²SCAN", "starting_structure": "a guess, made by putting other elements into another crystal's structure, and relaxing or resizing it with learned potentials"}, "values": {"net_doping_per_cm3": [1e+18, 1e+19, 1e+20, 1e+21], "seebeck_coefficient_microvolt_per_K": {"300 K": [-550, -354, -175, -46], "600 K": [-649, -451, -258, -88], "900 K": [-620, -498, -302, -117]}, "seebeck_coefficient_with_scattering_by_density_of_states_microvolt_per_K": {"300 K": [-489, -292, -111, -33], "600 K": [-582, -385, -196, -56], "900 K": [-176, -434, -247, -80]}, "seebeck_coefficient_by_axis_microvolt_per_K": {"a": {"300 K": [-547, -351, -174, -46], "600 K": [-648, -450, -258, -88], "900 K": [-637, -497, -302, -117]}, "c": {"300 K": [-572, -374, -183, -49], "600 K": [-654, -456, -261, -91], "900 K": [-528, -500, -305, -121]}}, "conductivity_over_relaxation_time_1e18_per_ohm_m_s": {"300 K": [0.05, 0.5, 5.1, 43], "600 K": [0.048, 0.48, 4.7, 40], "900 K": [0.047, 0.43, 4.2, 37]}, "conductivity_over_relaxation_time_by_axis_1e18_per_ohm_m_s": {"a": {"300 K": [0.066, 0.66, 6.6, 56], "600 K": [0.062, 0.62, 6.1, 52], "900 K": [0.06, 0.56, 5.5, 47]}, "c": {"300 K": [0.019, 0.19, 2.1, 18], "600 K": [0.02, 0.2, 2.0, 17], "900 K": [0.021, 0.18, 1.8, 16]}}, "undoped_seebeck_coefficient_microvolt_per_K": {"600 K": 106, "900 K": 35}, "undoped_seebeck_coefficient_with_scattering_by_density_of_states_microvolt_per_K": {"600 K": 735, "900 K": 489}, "undoped_seebeck_coefficient_by_axis_microvolt_per_K": {"a": {"600 K": -36, "900 K": -66}, "c": {"600 K": 497, "900 K": 317}}, "undoped_conductivity_over_relaxation_time_1e18_per_ohm_m_s": {"600 K": 0.00052, "900 K": 0.021}, "undoped_conductivity_over_relaxation_time_by_axis_1e18_per_ohm_m_s": {"a": {"600 K": 0.00057, "900 K": 0.023}, "c": {"600 K": 0.00042, "900 K": 0.016}}, "undoped_carriers_of_each_sign_per_cm3": {"600 K": 4300000000000000.0, "900 K": 2e+17}, "fermi_level_above_the_conduction_band_bottom_eV": {"300 K": [-0.1, -0.04, 0.04, 0.2], "600 K": [-0.26, -0.14, -0.01, 0.19], "900 K": [-0.44, -0.26, -0.08, 0.17]}, "conductivity_mass_in_electron_masses": {"300 K": [0.56, 0.56, 0.55, 0.66], "600 K": [0.59, 0.59, 0.6, 0.7], "900 K": [0.65, 0.65, 0.66, 0.77]}, "seebeck_mass_in_electron_masses": {"300 K": [1.5, 1.6, 1.7, 1.6], "600 K": [1.7, 1.7, 1.7, 1.6], "900 K": [1.6, 1.6, 1.6, 1.5]}, "highest_power_factor_over_relaxation_time_1e10_W_per_m_K2_s": {"300 K": 18, "600 K": 41, "900 K": 58}, "doping_at_that_power_factor_per_cm3": {"300 K": 3e+20, "600 K": 4e+20, "900 K": 5e+20}, "seebeck_coefficient_at_that_power_factor_microvolt_per_K": {"300 K": -115, "600 K": -157, "900 K": -170}, "gap_of_these_bands_eV": 0.96}, "ground_state": {"method": "r²SCAN", "program": "dft", "energy_above_hull_meV_per_atom": 0, "magnetic_order": "none"}, "notes_on_the_results": {"notes": ["The undoped crystal's own electrons and holes change the coefficient by 10 μV/K or more up to 10¹⁸ per cm³ at 900 K, and the second set's often at heavier doping and lower temperature too. Those values hang on the gap, and on giving electrons and holes the same relaxation time. r²SCAN usually makes a gap too narrow. HSE06 gives these bands a gap of 1.33 eV.", "The bands have a gap of 0.96 eV, against a gap of 0.96 eV without spin–orbit coupling.", "Within 0.3 eV of their bottom, the conduction bands have minima at R (2 valleys), at M (one valley, 0.03 eV higher), at Γ (one valley, 0.04 eV higher), at a point near k = (0.33, 0, 0) (4 valleys, 0.08 eV higher) and further off at other points. Here k is in the reciprocal axes of the conventional cell. Valleys with a barrier of under 15 meV between them count as one. Where two bands cross, the interpolation can make the crossing look like a valley.", "The sums count the calculated bands' states within 1.2 eV of the band edges, with BoltzTraP2's limit on the Fermi function's argument (fd._FD_XMAX) set to 60. For the second set, our script finds the mean squared velocity at each energy in bins of 0.005 meV, on up to eight randomly shifted k-meshes.", "BoltzTraP2 interpolated the bands from 440 k-points that symmetry leaves distinct, and misses further points near the edges by about 1 meV. The crystal's lattice planes lie up to 8.3 Å apart, so each k-point near a band edge was put on a line of 20 across the zone, at right angles to those planes. As a check, the sums were repeated with lines of half as many, and with a Fourier series that is smoother from one line to the next, each time with other random shifts. That changes the given tables of Seebeck coefficients and conductivities by 1% or less, with a coefficient's size taken as at least 86 μV/K and at most 500.", "The undoped values hang on the gap, and the coefficient above all on the assumption that electrons and holes have the same relaxation time. At 600 K they hold only for a perfect crystal, since a real one's defects can outnumber so few carriers. At 300 K so few carriers cross the gap that they aren't given.", "The remaining notes are on the crystal's structure and ground state.", "At its size, the gap in r²SCAN is typically 20 to 40% too narrow, by our tests, and can be under half the real one."]}, "run_times": {"this_property": ["r²SCAN+SOC single point with band energies, 3 runs (20 atoms, 36 k-points): from 27 s (bands at 18 k-points) to 3.0 min (bands at 114 k-points) on 16 vCPUs (AMD EPYC), summing to 5.6 min.", "r²SCAN+SOC single point with band energies (20 atoms, 36 k-points, bands at 225 k-points): 10 min on 16 vCPUs (Intel Xeon).", "BoltzTraP2, band interpolation and Boltzmann transport, 3 runs (20 atoms, 28 bands): from 15 s (440 irreducible k-points) to 25 s (370 irreducible k-points) on 4 vCPUs, summing to 63 s.", "BoltzTraP2, band interpolation and search for valleys (20 atoms, 28 bands, 221 irreducible k-points): 3 s on 4 vCPUs (AMD EPYC).", "Together these used 4.3 vCPU-hours."]}}